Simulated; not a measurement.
{"material": "Fm-3m SrSe(100) on Imma Zn₂SnO₄(001) [spinel (100)]", "family": "junctions of semiconductors and insulators", "design": {"substrate": "Zn2SnO4", "film": "SrSe", "fit": 1}, "method": "One abrupt interface between two stoichiometric slabs in vacuum, at 0 K, with the film strained to the substrate. Indices are on the axes of each space group's standard setting. Each crystal was relaxed beforehand in r²SCAN+rVV10 in VASP. The learned potential PET-MAD ranked its faces and endings, and with D3 chose the arrangement, and but for magnetic metals and some other magnets set the film's thinning and inner displacements and each slab's far face, which DFT holds as they are. r²SCAN+rVV10 in our DFT code (PAW, 480 eV, dipole correction) relaxed up to 6 Å on each side of the interface, and the same atoms of each slab alone, for up to three pairs of endings. The values are those of the pair with the highest work of separation less the cost of its two cuts, which is the potential's less what the bare slabs gain in DFT. Band edges are those of the unstrained bulk crystals in HSE06, plus any spin–orbit shift from r²SCAN in VASP, lined up by the atoms' potentials in each slab's middle, and followed to the interface along any field there.", "check_against_measurements": {"summary": "The valence offsets were compared with published measurements on 103 pairs, whatever face was measured, and the conduction offsets on 40, many of them derived from measured gaps. They were 0.91 and 0.93 eV off (root mean square). Half of the valence offsets were within 0.38 eV, but 19 missed by over 1 eV, and the worst by 3.9 eV. Sorted afterwards, those with a face that is said to be made neutral by a partly filled plane, or with a warning of a field, did no better than predicting no change, and those with a gap of over 6 eV were about 1.2 eV off. The work and the dipole are unchecked. About a fifth of the library was added after this comparison: most of its magnets, ordered alloys and semimetals, every crystal of over 24 atoms, and those with Pr, Nd or a noble gas.", "properties": {"valence offset": {"bar": "missed, with a mean error in a change of 0.92 eV, against a bar of 0.35 and 1.76 for predicting no change", "least_change_taken_as_resolved": "0.95 eV"}, "conduction offset": {"bar": "missed, with a mean error in a change of 0.70 eV, against a bar of 0.35 and 1.42 for predicting no change", "least_change_taken_as_resolved": "0.95 eV"}}}, "known_limit": "Our DFT code often warns that a k-mesh, which is shifted off Γ, lacks the crystal's symmetry. For 107 bulk crystals with that warning, the HSE06 gaps were within 0.1 eV of VASP's. Its effect on the slabs is untested.", "warnings": ["Zn₂SnO₄ is a small ordered cell, which stands for a crystal whose mixed atoms are usually disordered. Its gap and band edges may differ from a random one's by a few tenths of an eV.", "Nothing tests how far the two crystals would react in time, or whether this interface could be grown. Other faces, endings or oxygen contents can give very different values."], "caution": "Some of these results are doubtful; see the notes after them.", "substrate": {"formula": "Zn2SnO4", "space_group": "Imma", "lattice_lengths_A": [5.984, 6.236, 8.66], "face": "(001)", "cells_in_the_ending": 1, "outer_planes_before_relaxing": "Zn, Zn₂O₄ at 0.9 Å, Zn at 1.9 Å", "on_the_relaxed_bare_face": "each element's outermost atom lies at a depth of 0.0 Å for O, 0.3 Å for Zn and 2.9 Å for Sn", "hse06_gap_eV": 2.82, "r2scan_rvv10_gap_without_spin_orbit_coupling_eV": 1.53, "spin_orbit_coupling_included": true, "bare_ionisation_energy_eV": 6.51, "bare_electron_affinity_eV": 3.7}, "film": {"formula": "SrSe", "space_group": "Fm-3m", "lattice_lengths_A": [6.251, 6.251, 6.251], "face": "(100)", "cells_in_the_ending": 1, "outer_planes_before_relaxing": "SrSe, SrSe at 3.1 Å", "on_the_relaxed_bare_face": "each element's outermost atom lies at a depth of 0.0 Å for Se and 0.1 Å for Sr", "note": "The lattice lengths are the unstrained crystal's, and the bare levels the strained film's.", "hse06_gap_eV": 2.94, "r2scan_rvv10_gap_without_spin_orbit_coupling_eV": 2.6, "spin_orbit_coupling_included": true, "bare_ionisation_energy_eV": 4.83, "bare_electron_affinity_eV": 1.89}, "fit": "2 cells of SrSe(100) on 1 of Zn₂SnO₄(001), with [010] along [100], in 37.3 Å² and 108 atoms; the film is strained by −0.2% and −4.3% in the plane and +0.9% along its normal", "values": {"valence_offset_eV": 1.66, "conduction_offset_eV": 1.78, "work_of_separation_J_per_m2": 1.17, "shortest_distance_across_A": 2.39, "interface_dipole_eV": -0.03, "alignment": "staggered (type II), with the lower conduction edge in Zn₂SnO₄ and the higher valence edge in SrSe"}, "standard_errors": {}, "definitions": {"valence_offset_eV": "The film's valence edge less the substrate's.", "conduction_offset_eV": "The film's conduction edge less the substrate's.", "work_of_separation_J_per_m2": "The energy to part the interface into two relaxed slabs, with the film still strained.", "shortest_distance_across_A": "The shortest distance between an atom of the substrate and one of the film.", "interface_dipole_eV": "How far joining raises the film's levels against the substrate's, from where a common vacuum level puts them."}, "search": ["the learned potential PET-MAD, with D3's dispersion, relaxed 32 placings of 2 pairs of endings, and has a work of separation of 1.19 J/m² for this one", "Zn₂SnO₄ ends, before relaxing and in one cell of its face, in Zn, Zn₂O₄ at 0.9 Å, Zn at 1.9 Å", "SrSe ends, before relaxing and in one cell of its face, in SrSe, SrSe at 3.1 Å", "Zn₂SnO₄'s indices are on its ordered cell's axes, and its (001) is the (100) face of its parent spinel"], "other_endings": ["in the same DFT with Zn₂SnO₄ ending in Sn₂O₄, Zn at 1.2 Å, Zn₂O₄ at 2.2 Å, which ranks 0.37 J/m² behind: valence offset +1.87 eV, conduction offset +1.99 eV, dipole −0.07 eV and work of separation 0.79 J/m², with a bare ionisation energy of 6.77 eV for Zn₂SnO₄ and Sr–O nearest across (its joined cell's furthest atom, of Sr, moved 1.17 Å)"], "bonding": "shortest distance across 2.39 Å (Se–Zn, the film's atom first); contacts within 1.17 times their covalent radii and 0.7 Å of both atoms' shortest: Se–Zn 5.4 per nm² at 2.39–2.47 Å, Sr–O 5.4 per nm² at 2.60–2.62 Å, Sr–Zn 5.4 per nm² at 3.25–3.39 Å", "structure": {"cell_A": [[5.984, 0.0, 0.0], [0.0, 6.236, 0.0], [0.0, 0.0, 56.0]], "symbols": "O O Sn Sn O O Zn O O Zn Zn O O Zn O O Sn Sn O O Zn O O Zn Zn O O Zn O O Sn Sn O O Zn O O Zn Zn O O Zn O O Sn Sn O O Zn O O Zn Zn O O Zn O O Sn Sn O O Zn O O Zn Zn O O Zn O O Sn Sn O O Zn O O Zn Zn O O Zn Sr Se Sr Se Sr Se Sr Se Sr Se Sr Se Sr Se Sr Se Sr Se Sr Se Sr Se Sr Se", "substrate_atoms": 84, "positions_from_the_learned_potential_A": [[4.64, 4.68, 6.78], [1.34, 4.68, 6.78], [5.98, 6.23, 6.99], [5.98, 3.12, 6.99], [1.32, 1.56, 6.85], [4.66, 1.56, 6.84], [2.99, 4.67, 7.96], [5.98, 0.1, 9.0], [5.98, 3.01, 9.0], [1.52, 1.56, 8.99], [4.45, 1.56, 8.99], [2.99, 3.03, 9.11], [2.99, 0.08, 9.11], [5.98, 4.68, 10.02], [1.6, 1.56, 11.16], [4.38, 1.56, 11.16], [2.99, 3.12, 11.16], [2.99, 6.24, 11.16], [4.38, 4.68, 11.2], [1.6, 4.68, 11.2], [0.0, 1.56, 12.39], [2.99, 3.22, 13.2], [2.99, 6.13, 13.2], [4.49, 4.68, 13.33], [1.5, 4.68, 13.33], [0.0, 6.13, 13.46], [0.0, 3.22, 13.46], [2.99, 1.56, 14.27], [4.59, 4.68, 15.49], [1.4, 4.68, 15.49], [0.0, 0.0, 15.5], [0.0, 3.12, 15.5], [1.4, 1.56, 15.5], [4.59, 1.56, 15.5], [2.99, 4.68, 16.72], [0.0, 0.11, 17.53], [0.0, 3.01, 17.53], [1.5, 1.56, 17.66], [4.49, 1.56, 17.66], [2.99, 3.01, 17.79], [2.99, 0.11, 17.79], [0.0, 4.68, 18.6], [1.59, 1.56, 19.82], [4.39, 1.56, 19.82], [2.99, 3.12, 19.83], [2.99, 0.0, 19.83], [4.39, 4.68, 19.83], [1.59, 4.68, 19.83], [0.0, 1.56, 21.05], [2.99, 3.22, 21.86], [2.99, 6.13, 21.86], [4.49, 4.68, 21.99], [1.5, 4.68, 21.99], [0.0, 6.13, 22.12], [0.0, 3.22, 22.12], [2.99, 1.56, 22.93], [4.59, 4.68, 24.15], [1.4, 4.68, 24.15], [0.0, 0.0, 24.16], [0.0, 3.12, 24.16], [1.4, 1.56, 24.16], [4.59, 1.56, 24.16], [2.99, 4.68, 25.38], [5.98, 0.12, 26.2], [5.98, 3.0, 26.2], [1.51, 1.54, 26.32], [4.45, 1.57, 26.28], [2.96, 3.02, 26.45], [3.0, 0.09, 26.47], [5.94, 4.67, 27.18], [1.65, 1.54, 28.49], [4.38, 1.59, 28.43], [2.98, 3.14, 28.49], [3.07, 6.21, 28.52], [4.41, 4.64, 28.5], [1.57, 4.72, 28.46], [5.94, 1.62, 29.56], [2.65, 3.22, 30.55], [3.32, 6.19, 30.56], [4.18, 4.45, 31.08], [0.87, 4.64, 30.32], [0.46, 0.23, 30.89], [5.7, 3.17, 30.78], [2.1, 1.36, 31.22], [1.79, 1.56, 49.13], [1.79, 4.68, 49.22], [1.79, 4.68, 46.07], [1.79, 1.56, 46.05], [1.79, 1.56, 42.92], [1.79, 4.67, 42.92], [1.79, 4.67, 39.77], [1.79, 1.56, 39.77], [1.81, 1.56, 36.65], [1.76, 4.68, 36.62], [1.73, 4.7, 33.54], [1.98, 1.61, 33.61], [4.78, 4.68, 49.13], [4.78, 1.56, 49.22], [4.78, 1.56, 46.07], [4.78, 4.68, 46.05], [4.78, 4.67, 42.92], [4.78, 1.56, 42.92], [4.78, 1.56, 39.77], [4.78, 4.67, 39.77], [4.75, 4.67, 36.61], [4.8, 1.55, 36.67], [5.03, 1.48, 32.63], [4.71, 4.67, 33.51]], "relaxed_positions_A": [[4.64, 4.68, 6.78], [1.34, 4.68, 6.78], [5.98, 6.23, 6.99], [5.98, 3.12, 6.99], [1.32, 1.56, 6.85], [4.66, 1.56, 6.84], [2.99, 4.67, 7.96], [5.98, 0.1, 9.0], [5.98, 3.01, 9.0], [1.52, 1.56, 8.99], [4.45, 1.56, 8.99], [2.99, 3.03, 9.11], [2.99, 0.08, 9.11], [5.98, 4.68, 10.02], [1.6, 1.56, 11.16], [4.38, 1.56, 11.16], [2.99, 3.12, 11.16], [2.99, 6.24, 11.16], [4.38, 4.68, 11.2], [1.6, 4.68, 11.2], [0.0, 1.56, 12.39], [2.99, 3.22, 13.2], [2.99, 6.13, 13.2], [4.49, 4.68, 13.33], [1.5, 4.68, 13.33], [0.0, 6.13, 13.46], [0.0, 3.22, 13.46], [2.99, 1.56, 14.27], [4.59, 4.68, 15.49], [1.4, 4.68, 15.49], [0.0, 0.0, 15.5], [0.0, 3.12, 15.5], [1.4, 1.56, 15.5], [4.59, 1.56, 15.5], [2.99, 4.68, 16.72], [0.0, 0.11, 17.53], [0.0, 3.01, 17.53], [1.5, 1.56, 17.66], [4.49, 1.56, 17.66], [2.99, 3.01, 17.79], [2.99, 0.11, 17.79], [0.0, 4.68, 18.6], [1.59, 1.56, 19.82], [4.39, 1.56, 19.82], [2.99, 3.12, 19.83], [2.99, 0.0, 19.83], [4.39, 4.68, 19.83], [1.59, 4.68, 19.83], [0.0, 1.56, 21.05], [2.99, 3.22, 21.86], [2.99, 6.13, 21.86], [4.49, 4.68, 21.99], [1.5, 4.68, 21.99], [0.0, 6.13, 22.12], [0.0, 3.22, 22.12], [2.99, 1.56, 22.93], [4.59, 4.68, 24.15], [1.4, 4.68, 24.15], [0.0, 0.0, 24.16], [0.0, 3.12, 24.16], [1.4, 1.56, 24.16], [4.59, 1.56, 24.16], [2.99, 4.68, 25.38], [5.97, 0.12, 26.18], [5.98, 3.0, 26.18], [1.5, 1.54, 26.33], [4.45, 1.57, 26.29], [2.96, 3.02, 26.45], [3.0, 0.09, 26.46], [5.94, 4.67, 27.2], [1.63, 1.54, 28.47], [4.37, 1.59, 28.41], [2.98, 3.14, 28.5], [3.06, 6.21, 28.52], [4.39, 4.64, 28.46], [1.56, 4.71, 28.45], [5.92, 1.62, 29.56], [2.65, 3.22, 30.54], [3.29, 6.16, 30.54], [4.18, 4.44, 31.1], [0.86, 4.65, 30.33], [0.45, 0.24, 30.88], [5.69, 3.17, 30.76], [2.1, 1.35, 31.24], [1.83, 1.57, 49.15], [1.83, 4.69, 49.24], [1.83, 4.68, 46.09], [1.83, 1.57, 46.06], [1.83, 1.56, 42.94], [1.83, 4.68, 42.94], [1.83, 4.68, 39.78], [1.83, 1.56, 39.78], [1.85, 1.57, 36.69], [1.8, 4.68, 36.62], [1.78, 4.72, 33.59], [2.03, 1.62, 33.62], [4.82, 4.68, 49.15], [4.82, 1.57, 49.24], [4.82, 1.57, 46.09], [4.82, 4.68, 46.06], [4.82, 4.68, 42.94], [4.82, 1.56, 42.94], [4.82, 1.56, 39.78], [4.82, 4.68, 39.78], [4.8, 4.67, 36.65], [4.84, 1.56, 36.63], [5.07, 1.51, 32.69], [4.75, 4.68, 33.5]], "largest_force_eV_per_A": 0.069}, "notes_on_the_results": {"warnings": ["Alone, the slab of Zn₂SnO₄ has rearranged, moving an atom of Zn by 2.3 Å. Its bare levels are that slab's, and the work is measured against it."]}, "run_times": ["structure search with the learned potential PET-MAD and D3 (108 atoms): 349 s on 16 vCPUs (AMD EPYC).", "r²SCAN+rVV10 potentials and edges of a bulk crystal in our DFT code, 2 runs (2 to 14 atoms): 7 to 10 s each on 16 vCPUs (AMD EPYC, Intel Xeon).", "HSE06 band edges of a bulk crystal in our DFT code, 2 runs (2 to 14 atoms): 6 to 15 s each on 16 vCPUs (AMD EPYC).", "r²SCAN+rVV10 relaxation of a slab in our DFT code, 5 runs (24 to 108 atoms): 44 to 1,168 s each on 16 vCPUs (AMD EPYC, Intel Xeon).", "r²SCAN+rVV10 single point of a slab in our DFT code, 5 runs (24 to 108 atoms): 17 to 214 s each on 16 vCPUs (AMD EPYC, Intel Xeon)."]}